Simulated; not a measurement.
{"series": "Adsorption of the hydrogen halides on hydroxylated bixbyite In₂O₃(111), with 3.4 bridging OH per nm²", "what_changes": "the halogen", "about": "These values are gathered from the members' own records, and the series may have further members that aren't given here. A pair of members is compared in the methods that have both. The methods disagree on it if two put it in opposite orders, each by more than any stated margin, and it's otherwise too close to tell if one is within that margin. Signs are counted likewise. A percentage is null where the mean size is within the margin. Agreement between methods doesn't show that they're right.", "quantities": [{"quantity": "adsorption energy, in eV", "methods_and_checks": ["Plane-wave PAW DFT, with one adsorbate in a periodic slab's cell. A learned potential proposed the poses, r²SCAN+rVV10 relaxed the best, and the other functionals took its lowest structure, which they relaxed again on metals and left as it was elsewhere, so another form may be lower in them. Each value is for the lowest structure found in which the adsorbate stays whole, counted from the clean slab and the free adsorbate, and is negative for binding. A member that reacted in every start, or in effect in its lowest structure, is missing. Reactions weren't searched for and no barrier was calculated, so a member with no remark on a lower product may be only metastable too. Members can also differ in their cell, as each one's coverage shows, and unlike surfaces in their slab's thickness and in how fully they're ended."], "members": [{"member": "HF", "note": "0.6 per nm²; hydrogen-bonded; the search also met a lower product of a reaction, at -1.57 eV in r²SCAN+rVV10; its class is unchecked against measurements", "r²SCAN+rVV10": -1.03, "rev-vdW-DF2": -0.93, "RPBE-D3": -0.85, "HSE06-D3": -0.96, "ωB97M-V": -0.92}, {"member": "HCl", "note": "0.6 per nm²; no bond to the surface; the search also met a lower product of a reaction, at -2.00 eV in r²SCAN+rVV10; its class is unchecked against measurements", "r²SCAN+rVV10": -0.26, "rev-vdW-DF2": -0.22, "RPBE-D3": -0.24, "HSE06-D3": -0.27, "ωB97M-V": -0.25}, {"member": "HBr", "note": "0.6 per nm²; no bond to the surface; the search also met a lower product of a reaction, at -2.18 eV in r²SCAN+rVV10; its class is unchecked against measurements", "r²SCAN+rVV10": -0.37, "rev-vdW-DF2": -0.32, "RPBE-D3": -0.34, "HSE06-D3": -0.39, "ωB97M-V": -0.35}], "agreement": {"margin": 0.05, "all methods": {"on_each_member's_sign": {"agree": 3, "disagree": 0}, "on_each_pair's_order": {"agree": 3, "disagree": 0}}, "rev-vdW-DF2 against r²SCAN+rVV10": {"on_each_member's_sign": {"agree": 3, "disagree": 0}, "on_each_pair's_order": {"agree": 3, "disagree": 0}, "mean_difference": 0.0633, "mean_absolute_difference_as_percent_of_the_mean_size": 11.4, "mean_absolute_difference_in_changes_between_members_as_percent_of_their_mean_size": 7.8}, "RPBE-D3 against r²SCAN+rVV10": {"on_each_member's_sign": {"agree": 3, "disagree": 0}, "on_each_pair's_order": {"agree": 3, "disagree": 0}, "mean_difference": 0.0767, "mean_absolute_difference_as_percent_of_the_mean_size": 13.9, "mean_absolute_difference_in_changes_between_members_as_percent_of_their_mean_size": 20.8}, "HSE06-D3 against r²SCAN+rVV10": {"on_each_member's_sign": {"agree": 3, "disagree": 0}, "on_each_pair's_order": {"agree": 3, "disagree": 0}, "mean_difference": 0.0133, "mean_absolute_difference_as_percent_of_the_mean_size": 6.0, "mean_absolute_difference_in_changes_between_members_as_percent_of_their_mean_size": 11.7}, "ωB97M-V against r²SCAN+rVV10": {"on_each_member's_sign": {"agree": 3, "disagree": 0}, "on_each_pair's_order": {"agree": 3, "disagree": 0}, "mean_difference": 0.0467, "mean_absolute_difference_as_percent_of_the_mean_size": 8.4, "mean_absolute_difference_in_changes_between_members_as_percent_of_their_mean_size": 13.0}}}]}